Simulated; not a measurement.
{"property": "nucleation of a metal on a surface: a small cluster, flat against heaped", "metal": "Ti", "atoms": 2, "substrate": "monolayer WSe₂", "series": ["Ti clusters on monolayer WSe₂, by the number of atoms", "Clusters of 2 atoms on monolayer WSe₂, by the metal", "Clusters of 2 Ti atoms, by the substrate"], "slab": "It's one free-standing layer. Its cell has 48 atoms.", "method": "Plane-wave PAW DFT, with a dipole correction, a 2×2 k-mesh and 0.03 eV of Gaussian smearing, from which the energies are extrapolated to none. r²SCAN+rVV10 (cutoff 450 eV) chose the structures. PBEsol (420 eV) and rev-vdW-DF2 (420 eV) relaxed those again wherever they give a value, with no wider search. Each of these has its own lattice constant. HSE06+D3(BJ) (420 eV) gives single points on r²SCAN+rVV10's structures. In the DFT code each final energy had a search for lower electronic states with collinear spins, which doesn't try every magnetic order. There is no spin–orbit, zero-point or thermal term, and no vibrations were calculated. The free atom is in each method's lowest state, which needn't be the real atom's.", "search": "The learned potentials PET-MAD-S v1.6.0 and PET-OMat-S v1.0.0 (with D3) and a third one relaxed 350 random, grown and altered starts, and any that split or came within 4.3 Å of its periodic image was dropped. r²SCAN+rVV10 at 450 eV on a 1×1 k-mesh shifted off Γ began to relax 15 of their low structures, and went on with 6, of which 2 had the full settings. A potential also chose some of the relaxations' steps, but every structure here ends on DFT's own forces (at most 0.06 eV/Å, or 0.08 in the other relaxed methods).", "definitions": "A cluster is heaped if an atom sits on top of others, or stands over 1.2 Å above one and clearly further from the slab, so an upright one counts. Any other is called flat, and can be tilted, puckered or even three-dimensional. Either may be a saddle. One under which a bond of the slab has parted counts apart, as reacted. Reactions, alloying and defects weren't searched for. But for their difference, the energies are of the lower of flat and heaped, and a positive binding is a gain.", "known_errors": "This method missed our own marks against measurements. In r²SCAN+rVV10, dimers' binding on metals had a median error of 47% (0.09 eV; always guessing the measured median gives 34%), too strong in 6 of 14, with the right sign in 10 of 11 changes over 0.1 eV. Lone atoms' binding, nearly all on metals, had a median error of 26% (0.53 eV; always guessing the measured median gives 15%), too strong in 21 of 26, with the right sign in 48 of 62 changes over 0.1 eV. Whether the flat cluster of six is the lower gave the observed wetting in 50 of 59 pairs, and wrongly said 'wets' in 9 and 'does not wet' in 0, while guessing that metals alone are wetted gets 50. No nitride, silica or passivated face was among these. A search of twice the effort from another seed, on 25 random pairs of this sort, ended over 0.1 eV lower for 8 of 129 structures and as much higher for 1 (by at most 1.2 eV, or 11% of that one's binding against free atoms). It found 6 forms that the first hadn't, and missed 3. With a denser mesh (and a metal one layer thicker) or a wider sheet, the binding per atom of 12 clusters of four against free atoms moved by at most 0.09 eV (2%). Heaped less flat moved by at most 0.11 eV (10% of its mean size), but for one case whose new search missed the lowest heap, by 2.0 eV.", "energies_eV": {"heaped less flat, for the whole cluster (positive if flat is lower)": {"r²SCAN+rVV10": 0.76, "PBEsol": 1.21, "rev-vdW-DF2": 0.77, "HSE06+D3(BJ)": 0.85}, "binding per atom, against lone adatoms": {"r²SCAN+rVV10": 0.45, "HSE06+D3(BJ)": 0.44}, "binding of the last atom, against a lone adatom": {"r²SCAN+rVV10": 0.9, "HSE06+D3(BJ)": 0.88}, "energy per atom over the bulk metal": {"r²SCAN+rVV10": 2.89, "PBEsol": 2.99, "rev-vdW-DF2": 2.96}, "binding per atom, against free atoms": {"r²SCAN+rVV10": 1.99, "PBEsol": 2.83, "rev-vdW-DF2": 2.43, "HSE06+D3(BJ)": 1.98}}, "agreement_on_the_sign": {"heaped less flat, for the whole cluster (positive if flat is lower)": "all 4 methods agree", "binding per atom, against lone adatoms": "all 4 methods agree"}, "structures_in_r²SCAN+rVV10": {"surface_cell_ang": [[13.2, 0.0], [6.6, 11.43]], "flat": {"shape": "a line", "raised_atoms": 0, "distances_between_neighbours_ang": [2.89], "each_atom's_nearest_in_the_slab_ang": ["Se 2.41, Se 2.50, Se 2.65", "Se 2.42, Se 2.50, Se 2.65"], "heights_over_the_clean_slab's_highest_atom_but_H_ang": [1.62, 1.61], "largest_move_of_a_slab_atom_but_H_ang": 0.24, "bader_charge_e": 1.63, "atoms'_Hirshfeld_moments_muB": [-1.5, 1.9], "moment_of_the_cell_muB": 0.0, "highest_filled_and_lowest_empty_level_on_the_mesh_from_the_vacuum_eV": [-3.6, -3.26], "binding_within_the_cluster_lifted_off_and_frozen_eV": 1.22, "binding_of_that_frozen_cluster_to_the_slab_eV": 2.76, "distance_to_its_periodic_image_ang": 10.3, "atoms_from_its_middle_ang": ["Ti -1.44 0.00 0.00", "Ti 1.44 0.00 0.00"], "nearest_slab_atoms_ang": ["Se -0.02 1.22 -1.50", "Se -1.65 -1.94 -1.55", "Se 1.66 -1.92 -1.59", "Se -3.31 1.03 -1.56", "Se 3.31 1.01 -1.59", "W -1.62 0.04 -3.22", "W 1.63 0.02 -3.26"]}, "heaped": {"shape": "a line", "raised_atoms": 1, "distances_between_neighbours_ang": [2.46], "each_atom's_nearest_in_the_slab_ang": ["Se 4.18", "Se 2.55, Se 2.58, Se 2.58"], "heights_over_the_clean_slab's_highest_atom_but_H_ang": [4.04, 1.7], "largest_move_of_a_slab_atom_but_H_ang": 0.08, "bader_charge_e": 0.71, "atoms'_Hirshfeld_moments_muB": [2.4, 2.5], "moment_of_the_cell_muB": 6.0, "highest_filled_and_lowest_empty_level_on_the_mesh_from_the_vacuum_eV": [-3.74, -3.51], "binding_within_the_cluster_lifted_off_and_frozen_eV": 1.45, "binding_of_that_frozen_cluster_to_the_slab_eV": 1.76, "distance_to_its_periodic_image_ang": 12.7, "atoms_from_its_middle_ang": ["Ti -0.37 0.11 1.17", "Ti 0.37 -0.11 -1.17"], "nearest_slab_atoms_ang": ["Se -1.30 0.86 -2.84", "Se 0.41 -2.08 -2.83", "Se 2.10 0.84 -2.83", "W 0.40 -0.12 -4.49"]}}, "states_in_HSE06+D3(BJ)": {"flat": {"moment_of_the_cell_muB": 0.0, "highest_filled_and_lowest_empty_level_on_the_mesh_from_the_vacuum_eV": [-3.62, -3.03]}, "heaped": {"moment_of_the_cell_muB": 6.0, "highest_filled_and_lowest_empty_level_on_the_mesh_from_the_vacuum_eV": [-3.63, -3.28]}, "clean slab": {"band_edges_from_the_vacuum_on_a_3x3_mesh_through_Gamma_eV": [-5.48, -3.44]}, "D3's_part_of_heaped_less_flat_which_can_jump_with_coordination_eV": 0.37}, "lone_adatom": {"binding_against_the_free_atom_eV": {"r²SCAN+rVV10": 1.54, "HSE06+D3(BJ)": 1.54}, "in_r²SCAN+rVV10": {"each_atom's_nearest_in_the_slab_ang": ["Se 2.54, Se 2.57, Se 2.58"], "heights_over_the_clean_slab's_highest_atom_but_H_ang": [1.68], "largest_move_of_a_slab_atom_but_H_ang": 0.13, "bader_charge_e": 0.81, "atoms'_Hirshfeld_moments_muB": [2.6], "moment_of_the_cell_muB": 4.0, "highest_filled_and_lowest_empty_level_on_the_mesh_from_the_vacuum_eV": [-3.73, -3.32]}}, "free_atom's_unpaired_electrons": {"r²SCAN+rVV10": 4.0, "PBEsol": 4.0, "rev-vdW-DF2": 3.5, "HSE06+D3(BJ)": 2.0}, "bulk_metal_cohesive_energy_eV": {"r²SCAN+rVV10": 4.87, "PBEsol": 5.82, "rev-vdW-DF2": 5.38}, "clean_slab_in_r²SCAN+rVV10": {"band_edges_from_the_vacuum_on_a_3x3_mesh_through_Gamma_eV": [-5.35, -3.64]}, "run_times": ["relaxations with a learned potential, and not DFT, 6 runs (49 to 50 atoms): 1 to 30 s each on one shared H100.", "search for a cluster's structures on the learned potential PET-MAD-S v1.6.0, 2 runs (49 to 50 atoms): 87 to 296 s each on 8 vCPUs (AMD EPYC).", "search for a cluster's structures on the learned potential PET-OMat-S v1.0.0, 2 runs (49 to 50 atoms): 81 to 251 s each on 8 vCPUs (AMD EPYC).", "r²SCAN+rVV10 points of a first look at a cluster, in the DFT code, 9 runs (49 to 50 atoms): 191 to 508 s each on 8 vCPUs (AMD EPYC, Intel Xeon).", "r²SCAN+rVV10 points of a first look at a cluster (first steps chosen on PET-MAD-S v1.6.0, corrected to them), in the DFT code, 6 runs (49 to 50 atoms): 145 to 357 s each on 8 vCPUs (AMD EPYC).", "r²SCAN+rVV10 points of a first look at a cluster (first steps chosen on PET-OMat-S v1.0.0, corrected to them), in the DFT code, 7 runs (49 to 50 atoms): 205 to 864 s each on 8 vCPUs (AMD EPYC, Intel Xeon).", "r²SCAN+rVV10 points that relax a cluster (first steps chosen on PET-OMat-S v1.0.0, corrected to them), in the DFT code, 5 runs (49 to 50 atoms): 294 to 853 s each on 8 vCPUs (AMD EPYC).", "r²SCAN+rVV10 points that relax a cluster, in the DFT code, 3 runs (49 to 50 atoms): 189 to 535 s each on 8 vCPUs (AMD EPYC).", "r²SCAN+rVV10 points that relax a cluster, with the search for lower states (first steps chosen on PET-OMat-S v1.0.0, corrected to them), in the DFT code (50 atoms): 757 s on 16 vCPUs (AMD EPYC).", "r²SCAN+rVV10 points that relax a cluster, with the search for lower states, in the DFT code, 2 runs (49 to 50 atoms): 563 to 1,303 s each on 16 vCPUs (AMD EPYC).", "PBEsol points that relax a cluster, with the search for lower states (first steps chosen on PET-OMat-S v1.0.0, corrected to them), in the DFT code (50 atoms): 299 s on 16 vCPUs (AMD EPYC).", "rev-vdW-DF2 points that relax a cluster, with the search for lower states (first steps chosen on PET-OMat-S v1.0.0, corrected to them), in the DFT code (50 atoms): 542 s on 16 vCPUs (AMD EPYC).", "HSE06+D3(BJ) single point of a cluster on its slab, with the search for lower states, in the DFT code, 3 runs (49 to 50 atoms): 67 to 167 s each on one H200.", "r²SCAN+rVV10 single points of a cluster lifted off its slab, with the search for lower states, in the DFT code, 2 runs (2 atoms): 179 to 445 s each on 8 vCPUs (AMD EPYC).", "PBEsol points that relax a cluster, with the search for lower states, in the DFT code, 2 runs (49 to 50 atoms): 342 to 457 s each on 16 vCPUs (AMD EPYC).", "rev-vdW-DF2 points that relax a cluster, with the search for lower states, in the DFT code, 2 runs (49 to 50 atoms): 332 to 496 s each on 16 vCPUs (AMD EPYC).", "r²SCAN+rVV10 scan of a sheet's lattice constant in the DFT code (3 atoms): 15 s on 8 vCPUs (AMD EPYC).", "r²SCAN+rVV10 relaxation of a clean slab (48 atoms): 223 s on 16 vCPUs (AMD EPYC).", "test of whether clusters break a slab's bonds, on the learned potential PET-MAD-S v1.6.0 (52 atoms): 72 s on 4 vCPUs (AMD EPYC).", "test of whether clusters break a slab's bonds, on the learned potential PET-OMat-S v1.0.0 (52 atoms): 72 s on 4 vCPUs (AMD EPYC).", "drawing of a cluster's random starts, 14 runs (49 to 54 atoms): 1 to 4 s each on 4 vCPUs (AMD EPYC).", "PBEsol scan of a sheet's lattice constant in the DFT code (3 atoms): 18 s on 8 vCPUs (AMD EPYC).", "PBEsol relaxation of a clean slab, 2 runs (48 atoms): 10 to 51 s each on 16 vCPUs (AMD EPYC).", "rev-vdW-DF2 scan of a sheet's lattice constant in the DFT code (3 atoms): 22 s on 8 vCPUs (AMD EPYC).", "rev-vdW-DF2 relaxation of a clean slab, 2 runs (48 atoms): 14 to 85 s each on 16 vCPUs (AMD EPYC).", "r²SCAN+rVV10 single point of a clean slab, with the search for lower states, in the DFT code (48 atoms): 201 s on 16 vCPUs (AMD EPYC).", "r²SCAN+rVV10 states of a free atom in the DFT code (1 atoms): 146 s on 8 vCPUs (AMD EPYC).", "r²SCAN+rVV10 relaxation of a bulk metal in the DFT code (2 atoms): 12 s on 8 vCPUs (AMD EPYC).", "r²SCAN+rVV10 single point of a clean slab, for its band edges, in the DFT code (48 atoms): 7 s on one H200.", "PBEsol single point of a clean slab, with the search for lower states, in the DFT code (48 atoms): 54 s on 16 vCPUs (AMD EPYC).", "PBEsol states of a free atom in the DFT code (1 atoms): 24 s on 8 vCPUs (AMD EPYC).", "PBEsol relaxation of a bulk metal in the DFT code (2 atoms): 9 s on 8 vCPUs (AMD EPYC).", "rev-vdW-DF2 single point of a clean slab, with the search for lower states, in the DFT code (48 atoms): 63 s on 16 vCPUs (AMD EPYC).", "rev-vdW-DF2 states of a free atom in the DFT code (1 atoms): 72 s on 8 vCPUs (AMD EPYC).", "rev-vdW-DF2 relaxation of a bulk metal in the DFT code (2 atoms): 9 s on 8 vCPUs (AMD EPYC).", "HSE06+D3(BJ) single point of a clean slab, with the search for lower states, in the DFT code (48 atoms): 40 s on one H200.", "HSE06+D3(BJ) states of a free atom in the DFT code (1 atoms): 34 s on 8 vCPUs (AMD EPYC).", "HSE06+D3(BJ) single point of a clean slab, for its band edges, in the DFT code (48 atoms): 12 s on one H200."]}